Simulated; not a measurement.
{"reaction": "PtCl2(CO)2 + SiF4 → PtClF(CO)2 + SiClF3", "what": "Exchange of ligands in the gas: Cl on Pt changes places with F on the Si of SiF4.", "about": "One reaction of two uncharged molecules in the gas. The first is a precursor for atomic layer or chemical vapour deposition, a fragment of one or the product of its earlier exchanges, and the other a co-reactant, etchant, by-product or radical that it may meet. Such reactions run where doses overlap, and are only analogues of those on a surface. The reaction was listed by rule, so the same pair may react faster in another way, and its molecules may never have been made. Each is taken as a monomer, though some, such as BH3 and many of Al's, dimerise. Formulas show which atoms are joined, and no multiple bonds.", "method": {"program": "PySCF 2.15.1, in Gaussian basis sets with density fitting. Elements beyond Kr have scalar-relativistic core potentials, and lighter ones no relativity.", "search": "The learned potential OrbMol-v2 searched each molecule's shapes, conformers and spins. It sought the path from random guesses with the bonds half made, and by drawing the free molecules together, and followed each saddle down on both sides. Isomers of one complex are taken to interconvert freely.", "structures": "The lowest few forms of each molecule and the lowest path's saddles were relaxed in ωB97X-D3(BJ), in def2-TZVP with def2-SVP on C and H. So were that path's intermediates, and the reactants' complex and the deepest one where the potential binds them by over 34 kJ/mol, in one whole spin. That functional also gave the harmonic vibrations (by finite differences), the dipoles, the Mayer bond orders and the Hirshfeld charges, whose free atoms are spherical, spin-restricted Hartree–Fock ones.", "energies": "Single points on those structures in def2-TZVPD, with no counterpoise correction. ωB97M-V is the main method, and each molecule has the spin that is lowest in it. Open shells are unrestricted, and so is a singlet saddle, pair's complex or molecule with a partly filled d shell, where ωB97X-D3(BJ) finds that lower. Those states were tested for stability only in that functional, from which the others start. The d⁰ molecules of Cr, Ru and Os were tested too, unless a doubt says otherwise, but are taken as open shells only where all four functionals prefer that by 8 kJ/mol or more, since exact exchange favours it. Other singlet molecules are restricted and untested. r²SCAN has no exact exchange, and usually puts barriers too low. Spin–orbit coupling is left out, but for the levels of free O, OH and halogen atoms, which are from separate first-order PBE0 runs in our DFT code.", "CCSD(T)": "On restricted Hartree–Fock orbitals with a frozen core, in def2-TZVPP, plus MP2's change on going to def2-QZVPP. It isn't extrapolated to a complete basis. Transition metals' outer s and p shells, and the d shells of Ga to Br and In to I, are correlated in these valence bases with no counterpoise correction, which overbinds their saddles and complexes (by up to 26 kJ/mol, or 39%, in a few tests in MP2).", "thermal_terms": "Ideal gases at 1 bar, of rigid rotors with unscaled harmonic vibrations, each in one conformer. The entropy of modes under about 100 cm⁻¹ is damped by Grimme's formula. All the methods share these terms.", "rates": "Transition-state theory from the free reactants over each saddle, with Eckart's tunnelling. That is in series with their meeting, as hard spheres 5 Å across, and with the products' parting, by detailed balance with such a meeting (or for a single product, with its falling apart at kT/h). They're forward rates, in the limit of high pressure, with any complex in a steady state. An error of 10 kJ/mol changes one eightfold at 300 °C. The shared entropies' error can be tenfold too, and isn't in the spread."}, "known_errors": ["Against measurements on small molecules, ωB97M-V missed three of our five marks. Its reaction enthalpies are off by 7 kJ/mol on average (8%) in 27 cases with no transition metal, which passed, and by 20 (24%) in 14 with one, which missed. Its 16 rates of abstraction are off threefold on average, which passed. Its 12 other rates are off twentyfold, and their changes between like cases by 106%, which missed. The worst are its only two of transition metals: Ti(NMe2)4 with NH3 is ten million times too slow, for no known reason, and Fe(CO)4 with H2, which changes spin, 20,000 times too fast. Its 20 activation energies are off by 7 kJ/mol (42%), which missed. In that order CCSD(T), which lacks that Ti case, is off by 6%, 16%, elevenfold, eightfold and 21%. Four more cases have no calculated rate. Nearly all the rates are of silanes and germanes, and none is of Mo, W, Ru, Rh or Ir, nor of an exchange between centres, a silylation, an addition to an oxo or a transfer of O.", "In 47 random cases with a rate, most of them small, a separate search from other random starts gave one over ten times higher in 1 (2%), by 300,000 times, and over ten times lower in 2.", "DFT refines only the potential's lowest saddle for a stage, unless that fails. "], "molecules": {"PtCl2(CO)2": {"spin": "singlet", "reacting_bonds": ["Pt–Cl 2.28 Å, order 0.81"], "charges_e": ["Pt +0.33"], "dipole_D": 5.68, "symmetry_number": 2}, "SiF4": {"spin": "singlet", "reacting_bonds": ["Si–F 1.57 Å, order 1.20"], "charges_e": ["Si +0.69"], "dipole_D": 0.0, "symmetry_number": 12}, "PtClF(CO)2": {"spin": "singlet", "reacting_bonds": ["Pt–F 1.93 Å, order 0.66"], "charges_e": ["Pt +0.38"], "dipole_D": 5.88, "symmetry_number": 1}, "SiClF3": {"spin": "singlet", "reacting_bonds": ["Si–Cl 2.00 Å, order 1.28"], "charges_e": ["Si +0.59"], "dipole_D": 0.63, "symmetry_number": 3}}, "reaction_enthalpy_at_298_K_kJ_mol": {"ωB97M-V": 119.4, "PW6B95-D3(BJ)": 120.1, "PBE0-D3(BJ)": 118.4, "r²SCAN-D4": 111.4, "CCSD(T)": 130.8, "range": "19.4 kJ/mol, 16% of their mean size", "signs": "agree"}, "of_which_zero_point_kJ_mol": -1.0, "reaction_entropy_at_298_K_J_mol_K": 19.4, "ωB97M-V_reaction_free_energy_at_1_bar_kJ_mol": {"100 °C": 112.0, "200 °C": 109.9, "300 °C": 107.7, "400 °C": 105.4}, "paths": [{"whole_spin": "singlet", "tries": 192, "path": "The lowest found. A lower one may exist.", "stages": [{"saddle_between": "the reactants' complex and the products' complex, by descents in DFT", "imaginary_mode_cm-1": "121i", "enthalpy_over_the_free_reactants_at_298_K_kJ_mol": {"ωB97M-V": 125.3, "PBE0-D3(BJ)": 132.6, "r²SCAN-D4": 124.0, "CCSD(T)": 145.3, "range": "21.3 kJ/mol, 16% of their mean size", "signs": "agree"}, "of_which_zero_point_kJ_mol": 1.4, "entropy_at_298_K_J_mol_K": -168.3, "parting": ["Pt–Cl 2.63 Å, order 0.33", "Si–F 1.77 Å, order 0.73"], "forming": ["Pt–F 2.20 Å, order 0.22", "Si–Cl 2.17 Å, order 0.86"], "charge_on_the_first_reactants_atoms_e": 0.37, "structure_Å": "Pt 0.00 0.00 0.00; C -1.73 0.01 0.64; O -2.80 -0.01 1.02; C 0.82 0.35 1.72; O 1.27 0.55 2.73; Cl -0.96 -0.37 -2.02; Cl 1.98 -1.64 -0.56; F 4.56 -0.88 -0.65; Si 3.27 0.09 -0.78; F 1.73 0.93 -0.99; F 3.75 0.79 -2.13; F 3.46 0.86 0.61"}]}], "rates": {"°C": [100, 200, 300, 400], "log10_rate_constant_cm3_per_molecule_and_s": {"ωB97M-V": [-32.8, -29.0, -26.5, -24.7], "PBE0-D3(BJ)": [-33.9, -29.8, -27.2, -25.3], "r²SCAN-D4": [-32.7, -28.9, -26.4, -24.6], "CCSD(T)": [-35.6, -31.2, -28.3, -26.3], "range": [2.9, 2.3, 1.9, 1.7]}, "ωB97M-V_log10_chance_per_collision": [-23.2, -19.5, -17.0, -15.2], "ωB97M-V_limited_at_300_°C_by": "a saddle", "ωB97M-V_tunnelling_factor_at_the_highest_saddle": [1.0, 1.0, 1.0, 1.0]}, "doubts": ["Some of these results are doubtful; see the notes after them."], "notes_on_the_results": {"doubts": ["The singlet saddle didn't converge in PW6B95-D3(BJ)."]}, "run_times": ["search over shapes, conformers and spins, with the learned potential OrbMol-v2, 4 runs (5 to 7 atoms): 18 to 25 s each on 4 vCPUs (AMD EPYC).", "ωB97X-D3(BJ) relaxations and vibrations, and single points in four functionals, in PySCF, 2 runs (7 atoms): 2,332 to 2,696 s each on 16 vCPUs (AMD EPYC).", "ωB97X-D3(BJ) relaxations and vibrations, and single points in four functionals, in PySCF, 2 runs (5 atoms): 58 to 79 s each on 8 vCPUs (AMD EPYC).", "search for a reaction's path, with the learned potential OrbMol-v2, 2 runs (12 atoms): 240 to 485 s each on 16 vCPUs (AMD EPYC, Intel Xeon).", "ωB97X-D3(BJ) saddle search and vibrations, and single points in four functionals, in PySCF (12 atoms): 7,928 s on 16 vCPUs (Intel Xeon).", "CCSD(T) in a triple-zeta basis, and MP2 in that and a quadruple-zeta one, in PySCF (12 atoms): 20,338 s on 32 vCPUs (AMD EPYC).", "CCSD(T) in a triple-zeta basis, and MP2 in that and a quadruple-zeta one, in PySCF, 2 runs (7 atoms): 822 to 831 s each on 16 vCPUs (AMD EPYC).", "CCSD(T) in a triple-zeta basis, and MP2 in that and a quadruple-zeta one, in PySCF, 2 runs (5 atoms): 86 to 111 s each on 8 vCPUs (AMD EPYC)."]}